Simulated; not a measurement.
{"property": "nucleation of a metal on a surface: a small cluster, flat against heaped", "metal": "Rh", "atoms": 2, "substrate": "β-Si₃N₄(10-10) with 4.5 NH₂ and 4.5 NH per nm²", "series": ["Rh clusters on β-Si₃N₄(10-10) with 4.5 NH₂ and 4.5 NH per nm², by the number of atoms", "Clusters of 2 atoms on β-Si₃N₄(10-10) with 4.5 NH₂ and 4.5 NH per nm², by the metal", "Clusters of 2 Rh atoms, by the substrate"], "slab": "The slab was cut from the bulk crystal, with six planes of Si. Its lowest layers are held at the bulk's places, and their cut bonds are capped with H. Its top was annealed with the learned potential PET-MAD-S 1.6, and r²SCAN+rVV10 then chose among several forms. Its cell has 120 atoms.", "method": "Plane-wave PAW DFT, with a dipole correction, a 2×2 k-mesh and 0.03 eV of Gaussian smearing, from which the energies are extrapolated to none. r²SCAN+rVV10 (cutoff 510 eV) chose the structures. PBEsol (510 eV) and rev-vdW-DF2 (510 eV) relaxed those again wherever they give a value, with no wider search. All are on r²SCAN+rVV10's lattice. HSE06+D3(BJ) (510 eV) gives single points on r²SCAN+rVV10's structures. In the DFT code each final energy had a search for lower electronic states with collinear spins, which doesn't try every magnetic order. There is no spin–orbit, zero-point or thermal term, and no vibrations were calculated. The free atom is in each method's lowest state, which needn't be the real atom's.", "search": "The learned potentials PET-MAD-S v1.6.0 and PET-OMat-S v1.0.0 (with D3) and a third one relaxed 406 random, grown and altered starts, some of them as deep as the lone adatom, and any that split or came within 4.3 Å of its periodic image was dropped. r²SCAN+rVV10 at 450 eV on a 1×1 k-mesh shifted off Γ began to relax 24 of their low structures, and went on with 11, of which 3 had the full settings. A potential also chose some of the relaxations' steps, but every structure here ends on DFT's own forces (at most 0.06 eV/Å, or 0.08 in the other relaxed methods).", "definitions": "A cluster is heaped if an atom sits on top of others, or stands over 1.2 Å above one and clearly further from the slab, so an upright one counts. Any other is called flat, and can be tilted, puckered or even three-dimensional. Either may be a saddle. One under which a bond of the slab has parted counts apart, as reacted. Reactions, alloying and defects weren't searched for. But for their difference, the energies are of the lower of flat and heaped, and a positive binding is a gain.", "known_errors": "This method missed our own marks against measurements. In r²SCAN+rVV10, dimers' binding on metals had a median error of 47% (0.09 eV; always guessing the measured median gives 34%), too strong in 6 of 14, with the right sign in 10 of 11 changes over 0.1 eV. Lone atoms' binding, nearly all on metals, had a median error of 26% (0.53 eV; always guessing the measured median gives 15%), too strong in 21 of 26, with the right sign in 48 of 62 changes over 0.1 eV. Whether the flat cluster of six is the lower gave the observed wetting in 50 of 59 pairs, and wrongly said 'wets' in 9 and 'does not wet' in 0, while guessing that metals alone are wetted gets 50. No nitride, silica or passivated face was among these. A search of twice the effort from another seed, on 25 random pairs of this sort, ended over 0.1 eV lower for 8 of 129 structures and as much higher for 1 (by at most 1.2 eV, or 11% of that one's binding against free atoms). It found 6 forms that the first hadn't, and missed 3. With a denser mesh (and a metal one layer thicker) or a wider sheet, the binding per atom of 12 clusters of four against free atoms moved by at most 0.09 eV (2%). Heaped less flat moved by at most 0.11 eV (10% of its mean size), but for one case whose new search missed the lowest heap, by 2.0 eV.", "doubts": ["Some of these results are doubtful; see the notes after them."], "energies_eV": {"heaped less flat, for the whole cluster (positive if flat is lower)": {"r²SCAN+rVV10": 0.07, "PBEsol": -0.12, "rev-vdW-DF2": -0.25, "HSE06+D3(BJ)": 0.12}, "binding per atom, against lone adatoms": {"r²SCAN+rVV10": 0.42, "PBEsol": 0.38, "rev-vdW-DF2": 0.56, "HSE06+D3(BJ)": 0.27}, "binding of the last atom, against a lone adatom": {"r²SCAN+rVV10": 0.84, "PBEsol": 0.75, "rev-vdW-DF2": 1.11, "HSE06+D3(BJ)": 0.54}, "energy per atom over the bulk metal": {"r²SCAN+rVV10": 3.35, "PBEsol": 3.34, "rev-vdW-DF2": 3.21}, "binding per atom, against free atoms": {"r²SCAN+rVV10": 2.44, "PBEsol": 3.34, "rev-vdW-DF2": 2.9, "HSE06+D3(BJ)": 2.19}}, "agreement_on_the_sign": {"heaped less flat, for the whole cluster (positive if flat is lower)": "the methods disagree", "binding per atom, against lone adatoms": "all 4 methods agree"}, "structures_in_r²SCAN+rVV10": {"surface_cell_ang": [[11.56, 0.0], [-1.57, 11.45]], "flat": {"shape": "a line", "raised_atoms": 0, "distances_between_neighbours_ang": [2.54], "each_atom's_nearest_in_the_slab_ang": ["N 2.16, N 2.17", "N 2.22, Si 2.23, N 2.25, H 2.48, H 2.48"], "heights_over_the_clean_slab's_highest_atom_but_H_ang": [-0.69, -0.31], "largest_move_of_a_slab_atom_but_H_ang": 0.67, "bader_charge_e": -0.25, "atoms'_Hirshfeld_moments_muB": [1.1, 0.7], "moment_of_the_cell_muB": 2.0, "highest_filled_and_lowest_empty_level_on_the_mesh_from_the_vacuum_eV": [-3.06, -2.11], "binding_within_the_cluster_lifted_off_and_frozen_eV": 2.11, "binding_of_that_frozen_cluster_to_the_slab_eV": 2.77, "distance_to_its_periodic_image_ang": 10.1, "atoms_from_its_middle_ang": ["Rh -0.82 -0.95 -0.19", "Rh 0.82 0.95 0.19"], "nearest_slab_atoms_ang": ["N -1.78 0.25 -1.72", "N 0.50 -1.73 -1.72", "N 2.25 2.56 0.70", "Si 2.02 2.33 -1.07", "N 0.97 1.12 -2.04", "H -0.40 3.02 0.78", "H 3.09 0.20 0.85", "H -2.48 0.81 -1.23", "H 1.15 -2.35 -1.23", "H 3.11 2.23 1.13", "H 1.84 3.35 1.19", "Si 1.53 -0.46 -2.40", "Si -0.67 1.45 -2.41", "N -2.83 -3.24 0.49", "Si -2.67 -0.85 -2.76", "Si -0.46 -2.76 -2.76", "N 4.06 0.30 0.54", "N -3.61 -1.88 -1.76", "N -1.38 -3.82 -1.77", "N -0.53 3.99 0.47"]}, "heaped": {"shape": "a line", "raised_atoms": 1, "distances_between_neighbours_ang": [2.34], "each_atom's_nearest_in_the_slab_ang": ["N 2.16, N 2.16", "N 2.01"], "heights_over_the_clean_slab's_highest_atom_but_H_ang": [-0.81, 1.11], "largest_move_of_a_slab_atom_but_H_ang": 0.34, "bader_charge_e": -0.24, "atoms'_Hirshfeld_moments_muB": [0.0, 0.0], "moment_of_the_cell_muB": 0.0, "highest_filled_and_lowest_empty_level_on_the_mesh_from_the_vacuum_eV": [-3.09, -1.95], "binding_within_the_cluster_lifted_off_and_frozen_eV": 2.37, "binding_of_that_frozen_cluster_to_the_slab_eV": 2.43, "distance_to_its_periodic_image_ang": 10.9, "atoms_from_its_middle_ang": ["Rh 0.44 0.50 -0.96", "Rh -0.44 -0.50 0.96"], "nearest_slab_atoms_ang": ["N -1.57 -1.82 -0.07", "N -0.22 2.00 -2.37", "N 2.02 0.05 -2.37", "H -1.26 -2.76 0.18", "H -2.55 -1.66 0.18", "H 2.62 -0.53 -1.80", "H -0.89 2.52 -1.81", "H -2.82 0.37 0.32", "H 0.77 -2.73 0.32", "Si -1.13 0.89 -3.39", "Si 1.05 -1.01 -3.39", "Si -1.41 -1.62 -1.84", "N -2.10 -0.15 -2.43", "N 0.15 -2.11 -2.43", "H 2.49 2.93 0.01"]}}, "states_in_HSE06+D3(BJ)": {"flat": {"moment_of_the_cell_muB": 2.0, "highest_filled_and_lowest_empty_level_on_the_mesh_from_the_vacuum_eV": [-3.33, -1.65]}, "heaped": {"moment_of_the_cell_muB": 0.0, "highest_filled_and_lowest_empty_level_on_the_mesh_from_the_vacuum_eV": [-3.47, -1.47]}, "clean slab": {"band_edges_from_the_vacuum_on_a_2x2_mesh_through_Gamma_eV": [-5.44, -0.76]}, "D3's_part_of_heaped_less_flat_which_can_jump_with_coordination_eV": 0.09}, "lone_adatom": {"binding_against_the_free_atom_eV": {"r²SCAN+rVV10": 2.02, "PBEsol": 2.96, "rev-vdW-DF2": 2.34, "HSE06+D3(BJ)": 1.92}, "in_r²SCAN+rVV10": {"each_atom's_nearest_in_the_slab_ang": ["N 2.17, N 2.19, H 2.21, N 2.30, Si 2.46, H 2.49"], "heights_over_the_clean_slab's_highest_atom_but_H_ang": [-0.72], "largest_move_of_a_slab_atom_but_H_ang": 0.45, "bader_charge_e": -0.09, "atoms'_Hirshfeld_moments_muB": [0.8], "moment_of_the_cell_muB": 1.0, "highest_filled_and_lowest_empty_level_on_the_mesh_from_the_vacuum_eV": [-3.17, -1.4]}}, "free_atom's_unpaired_electrons": {"r²SCAN+rVV10": 3.0, "PBEsol": 3.0, "rev-vdW-DF2": 3.0, "HSE06+D3(BJ)": 3.0}, "bulk_metal_cohesive_energy_eV": {"r²SCAN+rVV10": 5.79, "PBEsol": 6.67, "rev-vdW-DF2": 6.11}, "clean_slab_in_r²SCAN+rVV10": {"band_edges_from_the_vacuum_on_a_2x2_mesh_through_Gamma_eV": [-4.8, -0.71]}, "notes_on_the_results": {"doubts": ["The lone adatom lies 0.7 Å below the slab's highest atom but H, and so in the surface or a hollow of it.", "Under the flat cluster, a slab atom over 4.5 Å away moved by 1.3 Å, so its energy may include a change of the surface itself.", "An atom of the flat cluster lies 0.7 Å below the slab's highest atom but H, and so in the surface or a hollow of it.", "Under the heaped cluster, a slab atom over 4.5 Å away moved by 1.2 Å, so its energy may include a change of the surface itself.", "An atom of the heaped cluster lies 0.8 Å below the slab's highest atom but H, and so in the surface or a hollow of it."]}, "run_times": ["relaxations with a learned potential, and not DFT, 6 runs (121 to 122 atoms): 1 to 32 s each on one shared H100.", "search for a cluster's structures on the learned potential PET-MAD-S v1.6.0, 2 runs (121 to 122 atoms): 749 to 1,471 s each on 8 vCPUs (AMD EPYC).", "search for a cluster's structures on the learned potential PET-OMat-S v1.0.0, 2 runs (121 to 122 atoms): 786 to 2,531 s each on 8 vCPUs (AMD EPYC).", "r²SCAN+rVV10 points of a first look at a cluster, in the DFT code, 13 runs (121 to 122 atoms): 84 to 416 s each on 8 vCPUs (AMD EPYC, Intel Xeon).", "r²SCAN+rVV10 points of a first look at a cluster (first steps chosen on PET-MAD-S v1.6.0, corrected to them), in the DFT code, 5 runs (121 to 122 atoms): 195 to 329 s each on 8 vCPUs (AMD EPYC, Intel Xeon).", "r²SCAN+rVV10 points of a first look at a cluster (first steps chosen on PET-OMat-S v1.0.0, corrected to them), in the DFT code, 10 runs (121 to 122 atoms): 186 to 468 s each on 8 vCPUs (AMD EPYC, Intel Xeon).", "r²SCAN+rVV10 points that relax a cluster (first steps chosen on PET-OMat-S v1.0.0, corrected to them), in the DFT code, 6 runs (121 to 122 atoms): 46 to 376 s each on 8 vCPUs (AMD EPYC, Intel Xeon).", "r²SCAN+rVV10 points that relax a cluster, in the DFT code, 5 runs (121 to 122 atoms): 36 to 350 s each on 8 vCPUs (AMD EPYC, Intel Xeon).", "r²SCAN+rVV10 points that relax a cluster (first steps chosen on PET-MAD-S v1.6.0, corrected to them), in the DFT code, 3 runs (121 to 122 atoms): 97 to 422 s each on 8 vCPUs (AMD EPYC).", "r²SCAN+rVV10 points that relax a cluster, with the search for lower states (first steps chosen on PET-OMat-S v1.0.0, corrected to them), in the DFT code (122 atoms): 897 s on 16 vCPUs (AMD EPYC).", "r²SCAN+rVV10 points that relax a cluster, with the search for lower states (first steps chosen on PET-MAD-S v1.6.0, corrected to them), in the DFT code (122 atoms): 4,563 s on 16 vCPUs (Intel Xeon).", "search for a cluster's structures at the lone adatom's depth, on the learned potential PET-MAD-S v1.6.0, 3 runs (122 atoms): 141 to 240 s each on 16 vCPUs (AMD EPYC, Intel Xeon).", "search for a cluster's structures at the lone adatom's depth, on the learned potential PET-OMat-S v1.0.0, 3 runs (122 atoms): 218 to 238 s each on 16 vCPUs (AMD EPYC).", "r²SCAN+rVV10 points of a first look at a cluster (first steps chosen on PET-OMat-S v1.0.0, corrected to them), in the DFT code, 2 runs (122 atoms): 26 to 32 s each on one H100.", "r²SCAN+rVV10 points that relax a cluster (first steps chosen on PET-OMat-S v1.0.0, corrected to them), in the DFT code (122 atoms): 30 s on one H100.", "r²SCAN+rVV10 points that relax a cluster, with the search for lower states (first steps chosen on PET-OMat-S v1.0.0, corrected to them), in the DFT code (122 atoms): 28 s on one H100.", "r²SCAN+rVV10 points of a first look at a cluster (first steps chosen on PET-MAD-S v1.6.0, corrected to them), in the DFT code (122 atoms): 28 s on one H100.", "PBEsol points that relax a cluster, with the search for lower states (first steps chosen on PET-OMat-S v1.0.0, corrected to them), in the DFT code (122 atoms): 33 s on one H100.", "rev-vdW-DF2 points that relax a cluster, with the search for lower states (first steps chosen on PET-OMat-S v1.0.0, corrected to them), in the DFT code (122 atoms): 37 s on one H100.", "HSE06+D3(BJ) single point of a cluster on its slab, with the search for lower states, in the DFT code (122 atoms): 46 s on one H100.", "r²SCAN+rVV10 single points of a cluster lifted off its slab, with the search for lower states, in the DFT code (2 atoms): 16 s on one H100.", "PBEsol points that relax a cluster, with the search for lower states (first steps chosen on PET-MAD-S v1.6.0, corrected to them), in the DFT code (122 atoms): 243 s on 16 vCPUs (Intel Xeon).", "rev-vdW-DF2 points that relax a cluster, with the search for lower states (first steps chosen on PET-MAD-S v1.6.0, corrected to them), in the DFT code (122 atoms): 528 s on 16 vCPUs (Intel Xeon).", "HSE06+D3(BJ) single point, with no result as it passed its time limit: 28,804 s on 32 vCPUs (Intel Xeon).", "HSE06+D3(BJ) single point of a cluster on its slab, with the search for lower states, in the DFT code (122 atoms): 5,413 s on 60 vCPUs (Intel Xeon).", "r²SCAN+rVV10 single points of a cluster lifted off its slab, with the search for lower states, in the DFT code (2 atoms): 341 s on 8 vCPUs (Intel Xeon).", "r²SCAN+rVV10 relaxation of a clean slab (120 atoms): 208 s on 16 vCPUs (Intel Xeon).", "test of whether clusters break a slab's bonds, on the learned potential PET-MAD-S v1.6.0 (124 atoms): 572 s on 4 vCPUs (AMD EPYC).", "test of whether clusters break a slab's bonds, on the learned potential PET-OMat-S v1.0.0 (124 atoms): 941 s on 4 vCPUs (AMD EPYC).", "drawing of a cluster's random starts, 14 runs (121 to 126 atoms): 1 to 4 s each on 4 vCPUs (AMD EPYC, Intel Xeon).", "r²SCAN+rVV10 points that relax a cluster, with the search for lower states, in the DFT code, 2 runs (121 atoms): 386 to 392 s each on 16 vCPUs (AMD EPYC, Intel Xeon).", "PBEsol relaxation of a clean slab, 2 runs (120 atoms): 81 to 234 s each on 16 vCPUs (Intel Xeon).", "PBEsol points that relax a cluster, with the search for lower states, in the DFT code (121 atoms): 274 s on 16 vCPUs (Intel Xeon).", "rev-vdW-DF2 relaxation of a clean slab, 2 runs (120 atoms): 147 to 148 s each on 16 vCPUs (AMD EPYC, Intel Xeon).", "rev-vdW-DF2 points that relax a cluster, with the search for lower states, in the DFT code (121 atoms): 282 s on 16 vCPUs (Intel Xeon).", "HSE06+D3(BJ) single point of a cluster on its slab, with the search for lower states, in the DFT code (121 atoms): 32 s on one H200.", "r²SCAN+rVV10 single point of a clean slab, with the search for lower states, in the DFT code (120 atoms): 169 s on 16 vCPUs (Intel Xeon).", "r²SCAN+rVV10 states of a free atom in the DFT code (1 atoms): 51 s on 8 vCPUs (AMD EPYC).", "r²SCAN+rVV10 relaxation of a bulk metal in the DFT code (1 atoms): 11 s on 8 vCPUs (AMD EPYC).", "r²SCAN+rVV10 single point of a clean slab, for its band edges, in the DFT code (120 atoms): 8 s on one H200.", "PBEsol single point of a clean slab, with the search for lower states, in the DFT code (120 atoms): 57 s on 16 vCPUs (AMD EPYC).", "PBEsol states of a free atom in the DFT code (1 atoms): 18 s on 8 vCPUs (AMD EPYC).", "PBEsol relaxation of a bulk metal in the DFT code (1 atoms): 8 s on 8 vCPUs (AMD EPYC).", "rev-vdW-DF2 single point of a clean slab, with the search for lower states, in the DFT code (120 atoms): 72 s on 16 vCPUs (AMD EPYC).", "rev-vdW-DF2 states of a free atom in the DFT code (1 atoms): 38 s on 8 vCPUs (AMD EPYC).", "rev-vdW-DF2 relaxation of a bulk metal in the DFT code (1 atoms): 8 s on 8 vCPUs (AMD EPYC).", "HSE06+D3(BJ) single point of a clean slab, with the search for lower states, in the DFT code (120 atoms): 41 s on one H200.", "HSE06+D3(BJ) states of a free atom in the DFT code (1 atoms): 57 s on 8 vCPUs (AMD EPYC).", "HSE06+D3(BJ) single point of a clean slab, for its band edges, in the DFT code (120 atoms): 10 s on one H200."]}